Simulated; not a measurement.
{"material": "I4/mmm WSi₂(001) on I4/mmm Ca₂ZnN₂(001)", "family": "metals on semiconductors and insulators", "design": {"substrate": "Ca2ZnN2", "film": "WSi2", "fit": 1}, "method": "One abrupt interface between two stoichiometric slabs in vacuum, at 0 K, with the film strained to the substrate. Indices are on the axes of each space group's standard setting. Each crystal was relaxed beforehand in r²SCAN+rVV10 in VASP. The learned potential PET-MAD ranked its faces and endings, and with D3 chose the arrangement, and but for magnetic metals and some other magnets set the film's thinning and inner displacements and each slab's far face, which DFT holds as they are. r²SCAN+rVV10 in our DFT code (PAW, 480 eV, dipole correction) relaxed up to 6 Å on each side of the interface, and the same atoms of each slab alone, for up to three pairs of endings. The values are those of the pair with the highest work of separation less the cost of its two cuts, which is the potential's less what the bare slabs gain in DFT. Band edges are those of the unstrained bulk crystals in HSE06, plus any spin–orbit shift from r²SCAN in VASP, lined up by the atoms' potentials in each slab's middle, and followed to the interface along any field there.", "check_against_measurements": {"summary": "The barriers were compared with published measurements on 249 pairs, whatever face was measured and with a pair's two barriers related by its measured gap, and were 0.45 eV off for electrons and 0.53 for holes (root mean square), with the largest misses on wide gaps. Their differences between two substrates under one metal beat predicting none, though for electrons only narrowly without the gaps of over 5 eV, but those between two metals on one substrate didn't: they were 0.44 eV off against 0.38, though 70% of those measured at 0.2 eV or more had the right sign. The works were compared with those of 62 pairs, mostly from liquid drops on ceramics or glass and then raised by 28% (the median by which the solid metals' calculated surface energies exceed their liquids' measured surface tensions), and were 0.76 J/m² too high on average, most of all on nitrides, SiC and diamond, and their differences were worse than predicting none (1.04 against 0.54 J/m²). The dipole is unchecked. Where two metals' barriers were calculated to differ by 0.65 eV or more, the measured difference was typically a third of that, so a ranking of metals is the calculation's, and may not hold in real contacts. The 25 electron barriers that were calculated at 0.6 eV or less, with 1.5 eV or more for holes, were 0.5 eV too low on average. About a fifth of the library was added after this comparison: most of its magnets, ordered alloys and semimetals, every crystal of over 24 atoms, and those with Pr, Nd or a noble gas. Eleven electron barriers with those metals, seven of them Cr's, were then 0.77 eV off, or 0.43 without Cr on BN, which was 2.2 eV too low. Three more were stopped unfinished.", "properties": {"electron barrier": {"bar": "missed, with an error in a change of substrate of 0.63 eV, against a bar of 0.40 and 1.31 for predicting no change", "least_change_taken_as_resolved": "0.65 eV"}, "hole barrier": {"bar": "missed, with an error in a change of substrate of 0.80 eV, against a bar of 0.40 and 1.71 for predicting no change", "least_change_taken_as_resolved": "0.8 eV"}}, "failed": {"a barrier's change between two metals on one substrate": "an error of 0.44 eV, against a bar of 0.40 and 0.38 for predicting no change", "work of separation": "an error in a change of 1.04 J/m², against a bar of 0.45 and 0.54 for predicting no change"}}, "known_limit": "Against measurements of liquid metals on crystals with a gap, this method's works of separation did worse than predicting no change. They are those of ideal, clean faces, and can be many times the measured ones, above all on diamond, SiC and nitrides. Our DFT code often warns that a k-mesh, which is shifted off Γ, lacks the crystal's symmetry. For 107 bulk crystals with that warning, the HSE06 gaps were within 0.1 eV of VASP's. Its effect on the slabs is untested.", "warnings": ["Nothing tests how far the two crystals would react in time, or whether this interface could be grown. Other faces, endings or oxygen contents can give very different values."], "substrate": {"formula": "Ca2ZnN2", "space_group": "I4/mmm", "lattice_lengths_A": [3.563, 3.563, 12.53], "face": "(001)", "cells_in_the_ending": 1, "outer_planes_before_relaxing": "CaN, Zn at 2.0 Å", "on_the_relaxed_bare_face": "each element's outermost atom lies at a depth of 0.0 Å for Ca, 0.2 Å for N and 2.0 Å for Zn", "hse06_gap_eV": 1.6, "r2scan_rvv10_gap_without_spin_orbit_coupling_eV": 0.94, "spin_orbit_coupling_included": true, "bare_ionisation_energy_eV": 2.53, "bare_electron_affinity_eV": 0.93}, "film": {"formula": "WSi2", "space_group": "I4/mmm", "lattice_lengths_A": [3.204, 3.204, 7.795], "face": "(001)", "cells_in_the_ending": 1, "outer_planes_before_relaxing": "Si, W at 1.3 Å, Si at 2.6 Å", "on_the_relaxed_bare_face": "each element's outermost atom lies at a depth of 0.0 Å for Si and 1.2 Å for W", "note": "The lattice lengths are the unstrained crystal's, and the bare levels the strained film's.", "bare_work_function_eV": 4.62}, "fit": "5 cells of WSi₂(001) on 4 of Ca₂ZnN₂(001), with [2-10] along [010], in 50.8 Å² and 125 atoms; the film is strained by −0.5% and −0.5% in the plane and +0.4% along its normal", "values": {"electron_barrier_eV": 0.92, "hole_barrier_eV": 0.68, "work_of_separation_J_per_m2": 1.25, "shortest_distance_across_A": 1.76, "interface_dipole_eV": 2.77}, "standard_errors": {}, "definitions": {"electron_barrier_eV": "The substrate's conduction edge less the Fermi level.", "hole_barrier_eV": "The Fermi level less the substrate's valence edge.", "work_of_separation_J_per_m2": "The energy to part the interface into two relaxed slabs, with the film still strained.", "shortest_distance_across_A": "The shortest distance between an atom of the substrate and one of the film.", "interface_dipole_eV": "How far joining raises the film's levels against the substrate's, from where a common vacuum level puts them."}, "search": ["the learned potential PET-MAD, with D3's dispersion, relaxed 32 placings, and has a work of separation of 1.21 J/m² for this one", "Ca₂ZnN₂ ends, before relaxing and in one cell of its face, in CaN, Zn at 2.0 Å", "WSi₂ ends, before relaxing and in one cell of its face, in Si, W at 1.3 Å, Si at 2.6 Å"], "other_endings": [], "bonding": "shortest distance across 1.76 Å (Si–N, the film's atom first); contacts within 1.17 times their covalent radii and 0.7 Å of both atoms' shortest: Si–N 2.0 per nm² at 1.76 Å, Si–Ca 13.8 per nm² at 2.89–3.36 Å", "structure": {"cell_A": [[7.127, 0.0, 0.0], [0.0, 7.127, 0.0], [0.0, 0.0, 50.4]], "symbols": "Ca N Zn N Ca Ca N Zn N Ca Ca N Zn N Ca Ca N Zn N Ca Ca N Zn N Ca Ca N Zn N Ca Ca N Zn N Ca Ca N Zn N Ca Ca N Zn N Ca Ca N Zn N Ca Ca N Zn N Ca Ca N Zn N Ca Ca N Zn N Ca Ca N Zn N Ca Ca N Zn N Ca Ca N Zn N Ca Si W Si Si W Si Si W Si Si W Si Si W Si Si W Si Si W Si Si W Si Si W Si Si W Si Si W Si Si W Si Si W Si Si W Si Si W Si", "substrate_atoms": 80, "positions_from_the_learned_potential_A": [[0.0, 0.0, 7.37], [1.78, 1.78, 7.62], [1.78, 1.78, 9.44], [1.78, 1.78, 11.26], [0.0, 7.13, 11.47], [1.78, 1.78, 13.63], [3.56, 3.56, 13.84], [0.0, 0.0, 15.67], [0.0, 0.0, 17.5], [1.78, 1.78, 17.71], [0.0, 0.0, 19.9], [1.78, 1.78, 20.11], [1.78, 1.78, 21.94], [1.78, 1.78, 23.76], [0.0, 0.0, 23.98], [1.8, 1.77, 26.17], [3.57, 3.56, 26.25], [0.04, 0.04, 28.06], [0.13, 0.13, 29.85], [2.05, 1.86, 30.32], [0.0, 3.56, 7.37], [1.78, 5.35, 7.62], [1.78, 5.35, 9.44], [1.78, 5.34, 11.26], [0.0, 3.56, 11.47], [1.78, 5.34, 13.63], [3.56, 7.13, 13.84], [0.0, 3.56, 15.67], [0.0, 3.56, 17.5], [1.78, 5.34, 17.71], [0.0, 3.56, 19.9], [1.78, 5.34, 20.11], [1.78, 5.34, 21.94], [1.78, 5.34, 23.76], [0.0, 3.56, 23.98], [1.79, 5.36, 26.17], [3.55, 0.0, 26.31], [0.0, 3.57, 28.65], [7.11, 3.61, 30.58], [1.72, 5.62, 30.31], [3.56, 0.0, 7.37], [5.34, 1.78, 7.62], [5.35, 1.78, 9.44], [5.35, 1.78, 11.26], [3.56, 7.13, 11.47], [5.34, 1.78, 13.63], [7.13, 3.56, 13.84], [3.56, 0.0, 15.67], [3.56, 0.0, 17.5], [5.34, 1.78, 17.71], [3.56, 0.0, 19.9], [5.34, 1.78, 20.11], [5.34, 1.78, 21.94], [5.34, 1.78, 23.76], [3.56, 0.0, 23.98], [5.34, 1.78, 26.17], [7.12, 3.56, 26.83], [3.59, 0.0, 28.13], [3.62, 0.01, 29.93], [5.47, 1.5, 30.35], [3.56, 3.56, 7.37], [5.34, 5.35, 7.62], [5.35, 5.35, 9.44], [5.35, 5.34, 11.26], [3.56, 3.56, 11.47], [5.34, 5.34, 13.63], [7.13, 7.13, 13.84], [3.56, 3.56, 15.67], [3.56, 3.56, 17.5], [5.34, 5.34, 17.71], [3.56, 3.56, 19.9], [5.34, 5.34, 20.11], [5.34, 5.34, 21.94], [5.34, 5.34, 23.76], [3.56, 3.56, 23.98], [5.34, 5.36, 26.17], [7.12, 7.12, 26.25], [3.55, 3.58, 28.06], [3.5, 3.62, 29.85], [5.06, 5.22, 30.36], [1.42, 0.76, 43.03], [2.13, 2.89, 41.73], [1.42, 0.75, 40.48], [2.13, 2.89, 39.18], [1.41, 0.76, 37.88], [2.12, 2.89, 36.58], [1.4, 0.75, 35.28], [2.1, 2.87, 34.01], [1.33, 0.69, 32.8], [2.84, 5.03, 43.03], [3.55, 0.04, 41.73], [2.84, 5.03, 40.48], [3.55, 0.04, 39.18], [2.84, 5.03, 37.88], [3.55, 0.04, 36.57], [2.85, 5.02, 35.28], [3.55, 0.04, 34.03], [2.91, 4.96, 32.8], [5.69, 6.46, 43.03], [6.4, 1.47, 41.73], [5.69, 6.46, 40.48], [6.4, 1.47, 39.18], [5.69, 6.46, 37.88], [6.4, 1.48, 36.58], [5.7, 6.46, 35.28], [6.38, 1.49, 34.01], [5.77, 6.52, 32.79], [7.12, 3.61, 43.03], [0.7, 5.74, 41.73], [7.12, 3.6, 40.48], [0.7, 5.74, 39.18], [7.12, 3.61, 37.88], [0.7, 5.73, 36.58], [7.12, 3.6, 35.23], [0.72, 5.72, 34.01], [7.12, 3.6, 32.36], [4.27, 2.18, 43.03], [4.98, 4.32, 41.73], [4.27, 2.18, 40.48], [4.98, 4.32, 39.18], [4.26, 2.18, 37.88], [4.99, 4.32, 36.58], [4.26, 2.19, 35.28], [5.0, 4.34, 34.01], [4.2, 2.26, 32.79]], "relaxed_positions_A": [[0.0, 0.0, 7.37], [1.78, 1.78, 7.62], [1.78, 1.78, 9.44], [1.78, 1.78, 11.26], [0.0, 7.13, 11.47], [1.78, 1.78, 13.63], [3.56, 3.56, 13.84], [0.0, 0.0, 15.67], [0.0, 0.0, 17.5], [1.78, 1.78, 17.71], [0.0, 0.0, 19.9], [1.78, 1.78, 20.11], [1.78, 1.78, 21.94], [1.78, 1.78, 23.76], [0.0, 0.0, 23.98], [1.79, 1.77, 26.18], [3.57, 3.56, 26.25], [0.02, 0.03, 28.06], [0.12, 0.13, 29.83], [2.04, 1.84, 30.33], [0.0, 3.56, 7.37], [1.78, 5.35, 7.62], [1.78, 5.35, 9.44], [1.78, 5.34, 11.26], [0.0, 3.56, 11.47], [1.78, 5.34, 13.63], [3.56, 7.13, 13.84], [0.0, 3.56, 15.67], [0.0, 3.56, 17.5], [1.78, 5.34, 17.71], [0.0, 3.56, 19.9], [1.78, 5.34, 20.11], [1.78, 5.34, 21.94], [1.78, 5.34, 23.76], [0.0, 3.56, 23.98], [1.79, 5.35, 26.18], [3.56, -0.0, 26.34], [0.0, 3.57, 28.66], [7.1, 3.61, 30.63], [1.73, 5.61, 30.32], [3.56, 0.0, 7.37], [5.34, 1.78, 7.62], [5.35, 1.78, 9.44], [5.35, 1.78, 11.26], [3.56, 7.13, 11.47], [5.34, 1.78, 13.63], [7.13, 3.56, 13.84], [3.56, 0.0, 15.67], [3.56, 0.0, 17.5], [5.34, 1.78, 17.71], [3.56, 0.0, 19.9], [5.34, 1.78, 20.11], [5.34, 1.78, 21.94], [5.34, 1.78, 23.76], [3.56, 0.0, 23.98], [5.33, 1.78, 26.18], [7.13, 3.56, 26.83], [3.59, 0.01, 28.15], [3.61, 0.02, 29.96], [5.45, 1.51, 30.36], [3.56, 3.56, 7.37], [5.34, 5.35, 7.62], [5.35, 5.35, 9.44], [5.35, 5.34, 11.26], [3.56, 3.56, 11.47], [5.34, 5.34, 13.63], [7.13, 7.13, 13.84], [3.56, 3.56, 15.67], [3.56, 3.56, 17.5], [5.34, 5.34, 17.71], [3.56, 3.56, 19.9], [5.34, 5.34, 20.11], [5.34, 5.34, 21.94], [5.34, 5.34, 23.76], [3.56, 3.56, 23.98], [5.34, 5.35, 26.18], [7.12, 7.12, 26.25], [3.55, 3.58, 28.06], [3.47, 3.64, 29.83], [5.05, 5.25, 30.36], [1.43, 0.75, 43.08], [2.14, 2.89, 41.79], [1.42, 0.75, 40.54], [2.13, 2.89, 39.24], [1.42, 0.75, 37.94], [2.13, 2.89, 36.65], [1.41, 0.74, 35.34], [2.09, 2.85, 34.03], [1.35, 0.68, 32.88], [2.85, 5.03, 43.08], [3.56, 0.04, 41.79], [2.85, 5.03, 40.54], [3.56, 0.04, 39.24], [2.85, 5.03, 37.94], [3.56, 0.04, 36.65], [2.86, 5.02, 35.34], [3.56, 0.04, 34.15], [2.92, 4.97, 32.87], [5.7, 6.46, 43.08], [6.41, 1.47, 41.79], [5.7, 6.45, 40.54], [6.41, 1.47, 39.24], [5.7, 6.46, 37.94], [6.41, 1.48, 36.65], [5.71, 6.47, 35.34], [6.37, 1.51, 34.03], [5.77, 6.53, 32.86], [7.13, 3.6, 43.08], [0.71, 5.74, 41.79], [7.13, 3.6, 40.54], [0.71, 5.74, 39.24], [7.12, 3.61, 37.94], [0.71, 5.73, 36.65], [7.12, 3.6, 35.32], [0.75, 5.69, 34.03], [7.11, 3.6, 32.39], [4.28, 2.18, 43.08], [4.99, 4.32, 41.79], [4.28, 2.18, 40.54], [4.99, 4.32, 39.24], [4.27, 2.18, 37.94], [4.99, 4.32, 36.65], [4.25, 2.19, 35.34], [5.03, 4.36, 34.02], [4.2, 2.25, 32.87]], "largest_force_eV_per_A": 0.073}, "run_times": ["structure search with the learned potential PET-MAD and D3 (125 atoms): 163 s on 16 vCPUs (AMD EPYC).", "r²SCAN+rVV10 potentials and edges of a bulk crystal in our DFT code (5 atoms): 7 s on 16 vCPUs (Intel Xeon).", "HSE06 band edges of a bulk crystal in our DFT code (5 atoms): 6 s on 16 vCPUs (AMD EPYC).", "r²SCAN+rVV10 relaxation of a slab in our DFT code, 3 runs (45 to 125 atoms): 42 to 384 s each on 16 vCPUs (Intel Xeon).", "r²SCAN+rVV10 single point of a slab in our DFT code (125 atoms): 409 s on 60 vCPUs (Intel Xeon).", "r²SCAN+rVV10 single point of a slab in our DFT code, 2 runs (45 to 80 atoms): 59 to 172 s each on 16 vCPUs (Intel Xeon)."]}